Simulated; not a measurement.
{"formula": "(H3O)I·2H2O", "space_group": "Cc", "property": "orbital make-up of the electronic states", "method": {"name": "r²SCAN+rVV10, with Löwdin's projections of the states", "program": "our DFT code", "known_error": "In our tests on 61 crystals, our DFT code and VASP agreed within 0.05 eV on a centre and 1 point on a share nine times in ten, but another choice of orbitals often changes a share by 10 to 60% of itself, and typically moves a centre by 0.1 eV, or by 0.3 for an early metal's d and 0.7 for a metal's p."}, "notes": ["Our DFT code projects the states on free atoms' orbitals, made orthogonal by Löwdin's method, and our own script averages over energy, so counts and shares are approximate.", "A shell's centre is the mean energy of the middle 80% of its filled states, over all its element's atoms, and its marks are the means around their 10% and 90% points. Its count includes its share of the bonds, so a formally empty shell has one too.", "What a shell has below the lowest energy that is counted, as in the 2s bands of N, O and F, is left out, so its count can be short.", "Energies are from the valence-band top, and states are counted down to −12 eV. A shell may have gaps between its marks, so its centre is a mean and needn't be a level. Weight in a distant band can pull a mark far out, and the centre too.", "The shares of the highest filled and the lowest empty state are means over any states that are degenerate with them. Those within 0.3 eV can differ, since a flatter band nearby can outweigh that state.", "The rest of the states lies in shells that aren't named, such as most elements' outer s, or in no orbital, as between the atoms.", "These states are calculated without spin–orbit coupling, which would split I 5p.", "The remaining notes are on the crystal's structure and ground state.", "In a crystal of molecules, the gap in r²SCAN+rVV10 was typically 35 to 45% narrower than by G₀W₀ in our tests.", "With spin–orbit coupling a gap in r²SCAN+rVV10 is usually too narrow, so it needn't be nearer the real one than the gap without."], "structure": {"cell": {"a": 12.384, "b": 6.047, "c": 6.251, "beta": 90.26}, "sites": [["O", "4a", 0, 0.1516, 0], ["O", "4a", -0.0004, 0.3434, 0.3466], ["O", "4a", 0.1299, 0.2514, 0.6539], ["H", "4a", 0.0022, 0.2571, 0.1948], ["H", "4a", 0.052, 0.2065, 0.894], ["H", "4a", 0.0557, 0.2911, 0.4557], ["H", "4a", 0.1754, 0.1196, 0.6398], ["H", "4a", 0.1804, 0.3756, 0.667], ["H", "4a", 0.4295, 0.3335, 0.4295], ["H", "4a", 0.428, 0.1786, 0.9152], ["I", "4a", 0.2809, 0.2494, 0.157]], "relaxed_in": "r²SCAN+rVV10", "starting_structure": "a guess, made by putting other elements into another crystal's structure, and relaxing or resizing it with learned potentials"}, "values": {"filled_shells": {"O 2p": {"electrons_per_atom": 5.0, "centre_eV": -6.01, "lower_mark_eV": -9.5, "upper_mark_eV": -3.1}, "H 1s": {"electrons_per_atom": 0.4, "centre_eV": -8.65, "lower_mark_eV": -10.0, "upper_mark_eV": -4.4}, "I 5p": {"electrons_per_atom": 5.6, "centre_eV": -0.81, "lower_mark_eV": -1.4, "upper_mark_eV": -0.2}}, "shares_within_0.3_eV_of_the_valence_band_top_percent": {"I 5p": 95, "O 2p": 3, "H 1s": 1, "the rest": 1}, "shares_within_0.3_eV_of_the_conduction_band_bottom_percent": {"H 1s": 61, "O 2p": 2, "I 5p": 1, "the rest": 35}, "shares_of_the_highest_filled_state_percent": {"I 5p": 96, "O 2p": 2, "H 1s": 1}, "shares_of_the_lowest_empty_state_percent": {"H 1s": 62, "O 2p": 2, "the rest": 36}}, "ground_state": {"method": "r²SCAN+rVV10", "program": "our DFT code", "energy_above_hull_meV_per_atom": 0, "magnetic_order": "none"}, "run_times": {"this_property": ["Our DFT code, r²SCAN+rVV10 single point with density of states (22 atoms, 100 k-points, 900-point k-mesh for the density of states): 48 s on 16 vCPUs (Intel Xeon)."]}}